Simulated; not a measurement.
{"series": "Cu clusters on bare AlN(10-10)", "what_changes": "the number of atoms", "about": "These values are gathered from the members' own records, and the series may have further members that aren't given here. A pair of members is compared in the methods that have both. The methods disagree on it if two put it in opposite orders, each by more than any stated margin, and it's otherwise too close to tell if one is within that margin. Signs are counted likewise. A percentage is null where the mean size is within the margin. Agreement between methods doesn't show that they're right.", "quantities": [{"quantity": "binding of the last atom, against a lone adatom, in eV", "methods_and_checks": ["Slab DFT in our DFT code, on the lowest flat and heaped clusters that a search with learned potentials and DFT found. Each semilocal method relaxed those, and any hybrid's or VASP's values are single points. A positive binding is a gain. One that breaks or much stretches a bond of the slab counts as reacted, and is used only where no other was found, or where most clusters react. A cluster is heaped if an atom sits on top of others, or stands over 1.2 Å above one and clearly further from the slab, so an upright one counts. Any other is called flat, and can be tilted, puckered or even three-dimensional. Either may be a saddle. This method missed our own marks against measurements. In r²SCAN+rVV10, dimers' binding on metals had a median error of 47% (0.09 eV; always guessing the measured median gives 34%), too strong in 6 of 14, with the right sign in 10 of 11 changes over 0.1 eV. Lone atoms' binding, nearly all on metals, had a median error of 26% (0.53 eV; always guessing the measured median gives 15%), too strong in 21 of 26, with the right sign in 48 of 62 changes over 0.1 eV. Whether the flat cluster of six is the lower gave the observed wetting in 50 of 59 pairs, and wrongly said 'wets' in 9 and 'does not wet' in 0, while guessing that metals alone are wetted gets 50. No nitride, silica or passivated face was among these. The search can miss a form's lowest cluster, and the slab, its mesh or a sheet's cell can be too small. A search of twice the effort from another seed, on 25 random pairs whose surface mostly stays intact, ended over 0.1 eV lower for 8 of 129 structures and as much higher for 1 (by at most 1.2 eV, or 11% of that one's binding against free atoms). It found 6 forms that the first hadn't, and missed 3. With a denser mesh (and a metal one layer thicker) or a wider sheet, the binding per atom of 12 clusters of four against free atoms moved by at most 0.09 eV (2%). Heaped less flat moved by at most 0.11 eV (10% of its mean size), but for one case whose new search missed the lowest heap, by 2.0 eV."], "members": [{"member": "2 atoms", "note": "Its flat form's atoms differ in height by 0.9 Å, so that form isn't a level layer.", "r²SCAN+rVV10": 0.82, "PBEsol": 0.99, "rev-vdW-DF2": 0.99, "HSE06+D3(BJ)": 0.9}, {"member": "3 atoms", "r²SCAN+rVV10": 0.94, "PBEsol": 1.04, "rev-vdW-DF2": 0.77}, {"member": "4 atoms", "note": "Its flat form's atoms differ in height by 0.9 Å, so that form isn't a level layer.", "r²SCAN+rVV10": 0.75, "PBEsol": 0.85, "rev-vdW-DF2": 0.75}, {"member": "5 atoms", "r²SCAN+rVV10": 1.11, "PBEsol": 1.23, "rev-vdW-DF2": 1.07}, {"member": "6 atoms", "note": "Its flat form's atoms differ in height by 0.8 Å, so that form isn't a level layer.", "r²SCAN+rVV10": 1.03, "PBEsol": 1.14, "rev-vdW-DF2": 0.95}], "agreement": {"margin": 0.05, "all methods": {"on_each_member's_sign": {"agree": 5, "disagree": 0}, "on_each_pair's_order": {"agree": 7, "disagree": 1, "too_close_to_tell": 2}}, "PBEsol against r²SCAN+rVV10": {"on_each_member's_sign": {"agree": 5, "disagree": 0}, "on_each_pair's_order": {"agree": 9, "disagree": 0, "too_close_to_tell": 1}, "mean_difference": 0.12, "mean_absolute_difference_as_percent_of_the_mean_size": 12.9, "mean_absolute_difference_in_changes_between_members_as_percent_of_their_mean_size": 17.2}, "rev-vdW-DF2 against r²SCAN+rVV10": {"on_each_member's_sign": {"agree": 5, "disagree": 0}, "on_each_pair's_order": {"agree": 7, "disagree": 1, "too_close_to_tell": 2}, "mean_difference": -0.024, "mean_absolute_difference_as_percent_of_the_mean_size": 9.9, "mean_absolute_difference_in_changes_between_members_as_percent_of_their_mean_size": 81.7}}}, {"quantity": "energy per atom over the bulk metal, in eV", "methods_and_checks": ["Slab DFT in our DFT code, on the lowest flat and heaped clusters that a search with learned potentials and DFT found. Each semilocal method relaxed those, and any hybrid's or VASP's values are single points. A positive binding is a gain. One that breaks or much stretches a bond of the slab counts as reacted, and is used only where no other was found, or where most clusters react. A cluster is heaped if an atom sits on top of others, or stands over 1.2 Å above one and clearly further from the slab, so an upright one counts. Any other is called flat, and can be tilted, puckered or even three-dimensional. Either may be a saddle. This method missed our own marks against measurements. In r²SCAN+rVV10, dimers' binding on metals had a median error of 47% (0.09 eV; always guessing the measured median gives 34%), too strong in 6 of 14, with the right sign in 10 of 11 changes over 0.1 eV. Lone atoms' binding, nearly all on metals, had a median error of 26% (0.53 eV; always guessing the measured median gives 15%), too strong in 21 of 26, with the right sign in 48 of 62 changes over 0.1 eV. Whether the flat cluster of six is the lower gave the observed wetting in 50 of 59 pairs, and wrongly said 'wets' in 9 and 'does not wet' in 0, while guessing that metals alone are wetted gets 50. No nitride, silica or passivated face was among these. The search can miss a form's lowest cluster, and the slab, its mesh or a sheet's cell can be too small. A search of twice the effort from another seed, on 25 random pairs whose surface mostly stays intact, ended over 0.1 eV lower for 8 of 129 structures and as much higher for 1 (by at most 1.2 eV, or 11% of that one's binding against free atoms). It found 6 forms that the first hadn't, and missed 3. With a denser mesh (and a metal one layer thicker) or a wider sheet, the binding per atom of 12 clusters of four against free atoms moved by at most 0.09 eV (2%). Heaped less flat moved by at most 0.11 eV (10% of its mean size), but for one case whose new search missed the lowest heap, by 2.0 eV."], "members": [{"member": "2 atoms", "note": "Its flat form's atoms differ in height by 0.9 Å, so that form isn't a level layer.", "r²SCAN+rVV10": 1.23, "PBEsol": 1.19, "rev-vdW-DF2": 0.97}, {"member": "3 atoms", "r²SCAN+rVV10": 1.06, "PBEsol": 1.01, "rev-vdW-DF2": 0.87}, {"member": "4 atoms", "note": "Its flat form's atoms differ in height by 0.9 Å, so that form isn't a level layer.", "r²SCAN+rVV10": 1.02, "PBEsol": 0.96, "rev-vdW-DF2": 0.83}, {"member": "5 atoms", "r²SCAN+rVV10": 0.92, "PBEsol": 0.86, "rev-vdW-DF2": 0.74}, {"member": "6 atoms", "note": "Its flat form's atoms differ in height by 0.8 Å, so that form isn't a level layer.", "r²SCAN+rVV10": 0.87, "PBEsol": 0.81, "rev-vdW-DF2": 0.7}], "agreement": {"margin": 0.04, "all methods": {"on_each_member's_sign": {"agree": 5, "disagree": 0}, "on_each_pair's_order": {"agree": 8, "disagree": 0, "too_close_to_tell": 2}}, "PBEsol against r²SCAN+rVV10": {"on_each_member's_sign": {"agree": 5, "disagree": 0}, "on_each_pair's_order": {"agree": 9, "disagree": 0, "too_close_to_tell": 1}, "mean_difference": -0.054, "mean_absolute_difference_as_percent_of_the_mean_size": 5.3, "mean_absolute_difference_in_changes_between_members_as_percent_of_their_mean_size": 5.8}, "rev-vdW-DF2 against r²SCAN+rVV10": {"on_each_member's_sign": {"agree": 5, "disagree": 0}, "on_each_pair's_order": {"agree": 8, "disagree": 0, "too_close_to_tell": 2}, "mean_difference": -0.198, "mean_absolute_difference_as_percent_of_the_mean_size": 19.4, "mean_absolute_difference_in_changes_between_members_as_percent_of_their_mean_size": 22.1}}}, {"quantity": "heaped less flat, for the whole cluster (positive if flat is lower), in eV", "methods_and_checks": ["Slab DFT in our DFT code, on the lowest flat and heaped clusters that a search with learned potentials and DFT found. Each semilocal method relaxed those, and any hybrid's or VASP's values are single points. A positive binding is a gain. One that breaks or much stretches a bond of the slab counts as reacted, and is used only where no other was found, or where most clusters react. A cluster is heaped if an atom sits on top of others, or stands over 1.2 Å above one and clearly further from the slab, so an upright one counts. Any other is called flat, and can be tilted, puckered or even three-dimensional. Either may be a saddle. This method missed our own marks against measurements. In r²SCAN+rVV10, dimers' binding on metals had a median error of 47% (0.09 eV; always guessing the measured median gives 34%), too strong in 6 of 14, with the right sign in 10 of 11 changes over 0.1 eV. Lone atoms' binding, nearly all on metals, had a median error of 26% (0.53 eV; always guessing the measured median gives 15%), too strong in 21 of 26, with the right sign in 48 of 62 changes over 0.1 eV. Whether the flat cluster of six is the lower gave the observed wetting in 50 of 59 pairs, and wrongly said 'wets' in 9 and 'does not wet' in 0, while guessing that metals alone are wetted gets 50. No nitride, silica or passivated face was among these. The search can miss a form's lowest cluster, and the slab, its mesh or a sheet's cell can be too small. A search of twice the effort from another seed, on 25 random pairs whose surface mostly stays intact, ended over 0.1 eV lower for 8 of 129 structures and as much higher for 1 (by at most 1.2 eV, or 11% of that one's binding against free atoms). It found 6 forms that the first hadn't, and missed 3. With a denser mesh (and a metal one layer thicker) or a wider sheet, the binding per atom of 12 clusters of four against free atoms moved by at most 0.09 eV (2%). Heaped less flat moved by at most 0.11 eV (10% of its mean size), but for one case whose new search missed the lowest heap, by 2.0 eV."], "members": [{"member": "3 atoms", "r²SCAN+rVV10": 1.12, "PBEsol": 1.14, "rev-vdW-DF2": 0.97}, {"member": "4 atoms", "note": "Its flat form's atoms differ in height by 0.9 Å, so that form isn't a level layer.", "r²SCAN+rVV10": 0.56, "PBEsol": 0.5, "rev-vdW-DF2": 0.39, "HSE06+D3(BJ)": 0.8}, {"member": "5 atoms", "r²SCAN+rVV10": 0.31, "PBEsol": 0.39, "rev-vdW-DF2": 0.25}, {"member": "6 atoms", "note": "Its flat form's atoms differ in height by 0.8 Å, so that form isn't a level layer.", "r²SCAN+rVV10": 0.2, "PBEsol": 0.22, "rev-vdW-DF2": 0.15, "HSE06+D3(BJ)": 0.07}], "agreement": {"margin": 0.05, "all methods": {"on_each_member's_sign": {"agree": 4, "disagree": 0}, "on_each_pair's_order": {"agree": 6, "disagree": 0}}, "PBEsol against r²SCAN+rVV10": {"on_each_member's_sign": {"agree": 4, "disagree": 0}, "on_each_pair's_order": {"agree": 6, "disagree": 0}, "mean_difference": 0.015, "mean_absolute_difference_as_percent_of_the_mean_size": 8.2, "mean_absolute_difference_in_changes_between_members_as_percent_of_their_mean_size": 14.0}, "rev-vdW-DF2 against r²SCAN+rVV10": {"on_each_member's_sign": {"agree": 4, "disagree": 0}, "on_each_pair's_order": {"agree": 6, "disagree": 0}, "mean_difference": -0.108, "mean_absolute_difference_as_percent_of_the_mean_size": 19.6, "mean_absolute_difference_in_changes_between_members_as_percent_of_their_mean_size": 15.0}, "HSE06+D3(BJ) against r²SCAN+rVV10": {"on_each_member's_sign": {"agree": 2, "disagree": 0}, "on_each_pair's_order": {"agree": 1, "disagree": 0}, "mean_difference": 0.055, "mean_absolute_difference_as_percent_of_the_mean_size": 48.7, "mean_absolute_difference_in_changes_between_members_as_percent_of_their_mean_size": 102.8}}}]}